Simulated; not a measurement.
{"series": "Local modes of Cd_Ga–H_i(0) across hosts", "what_changes": "the host", "about": "These values are gathered from the members' own records, and the series may have further members that aren't given here. A pair of members is compared in the methods that have both. The methods disagree on it if two put it in opposite orders, each by more than any stated margin, and it's otherwise too close to tell if one is within that margin. Signs are counted likewise. A percentage is null where the mean size is within the margin. Agreement between methods doesn't show that they're right.", "quantities": [{"quantity": "the harmonic wavenumber of the highest local vibrational mode of the defect's light atoms and their neighbours, in cm⁻¹", "methods_and_checks": ["Plane-wave PAW DFT in VASP, by finite displacements, in cells of 64 to 224 sites. Each method relaxes the defect itself, on one fixed lattice. A mode counts as local only outside the host's phonon bands, so a defect with none may still vibrate faster than one whose mode lies in a gap between them. Another method's value is for the mode that is highest in r²SCAN, though it may not be that method's own highest. It's r²SCAN's value times their ratio, which may be from a smaller cell or fewer k-points. A small v is a vacancy. For modes of H, r²SCAN passed a check against 43 measured lines, mostly stretches, in Si, Ge, III–V and II–VI compounds and oxides. Taking the anharmonic fundamental where one is given, it was 3.3% off on average and 12% at worst, and its changes between defects in one host were 15% off, with the right sign in all 61 that were over 3%. Ten of those stretches have only a harmonic value, which was 5% too high on average. With the same anharmonic shifts, HSE06 was about 4% off (mostly too high), PBEsol 6% (mostly too low) and RPBE 3%."], "members": [{"member": "wurtzite GaN", "note": "In r²SCAN it lies 346% above the host's phonon bands. The light atom with the largest share is H (94%), which is nearest to N at 1.03 Å.", "r²SCAN": 3310.0, "HSE06": 3348.0, "PBEsol": 3133.0, "RPBE": 3223.0}, {"member": "zinc-blende GaP", "note": "In r²SCAN it lies 538% above the host's phonon bands. The light atom with the largest share is H (98%), which is nearest to P at 1.40 Å and Cd at 1.98 Å.", "r²SCAN": 2536.0, "HSE06": 2583.0, "PBEsol": 2417.0, "RPBE": 2494.0}], "agreement": {"margin": 10.0, "all methods": {"on_each_member's_sign": {"agree": 2, "disagree": 0}, "on_each_pair's_order": {"agree": 1, "disagree": 0}}, "HSE06 against r²SCAN": {"on_each_member's_sign": {"agree": 2, "disagree": 0}, "on_each_pair's_order": {"agree": 1, "disagree": 0}, "mean_difference": 42.5, "mean_absolute_difference_as_percent_of_the_mean_size": 1.5, "mean_absolute_difference_in_changes_between_members_as_percent_of_their_mean_size": 1.2}, "PBEsol against r²SCAN": {"on_each_member's_sign": {"agree": 2, "disagree": 0}, "on_each_pair's_order": {"agree": 1, "disagree": 0}, "mean_difference": -148.0, "mean_absolute_difference_as_percent_of_the_mean_size": 5.1, "mean_absolute_difference_in_changes_between_members_as_percent_of_their_mean_size": 7.5}, "RPBE against r²SCAN": {"on_each_member's_sign": {"agree": 2, "disagree": 0}, "on_each_pair's_order": {"agree": 1, "disagree": 0}, "mean_difference": -64.5, "mean_absolute_difference_as_percent_of_the_mean_size": 2.2, "mean_absolute_difference_in_changes_between_members_as_percent_of_their_mean_size": 5.8}}}]}